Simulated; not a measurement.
{"series": "H at the grain boundaries of Au (fcc)", "what_changes": "the boundary", "about": "These values are gathered from the members' own records, and the series may have further members that aren't given here. A pair of members is compared in the methods that have both. The methods disagree on it if two put it in opposite orders, each by more than any stated margin, and it's otherwise too close to tell if one is within that margin. Signs are counted likewise. A percentage is null where the mean size is within the margin. Agreement between methods doesn't show that they're right.", "quantities": [{"quantity": "segregation energy, in eV: the guest's lowest form at the boundary less its lowest in the bulk, so negative where it's bound", "methods_and_checks": ["r²SCAN relaxations, from a learned potential's search, with the other methods as single points on those structures, scaled to their own lattices. They're at 0 K, with one guest in a small periodic cell. In our tests on 14 cases in metals, twice the area moved the lowest segregation energy by 0.04 eV on average (6% of the mean size, and at most 0.20 eV), and the change in the work of separation by 0.05 eV on average (5% of the mean size, and at most 0.39 eV). Harder searches on other potentials found a form over 0.05 eV lower, in the bulk or at the boundary, in none of 40 random cases, and on the faces in 1 of 40. This sort missed its lab check, of segregation energies in metals. Differences between guests' enthalpies in one metal were off by 0.43 eV, or 139% of their measured size. The median of three of our higher-energy boundaries stood for a polycrystal. Ours is the lowest site's energy at 0 K, while a measurement is made hot, and averages over many sites."], "members": [{"member": "Σ11 (113)[1-10] symmetric tilt boundary", "r²SCAN": -0.24, "PBEsol": -0.23, "RPBE": -0.21}, {"member": "Σ5 (210)[001] symmetric tilt boundary", "r²SCAN": -0.38, "PBEsol": -0.38, "RPBE": -0.35}, {"member": "Σ5 (310)[001] symmetric tilt boundary", "r²SCAN": -0.38, "PBEsol": -0.38, "RPBE": -0.35}], "agreement": {"margin": 0.05, "all methods": {"on_each_member's_sign": {"agree": 3, "disagree": 0}, "on_each_pair's_order": {"agree": 2, "disagree": 0, "too_close_to_tell": 1}}, "PBEsol against r²SCAN": {"on_each_member's_sign": {"agree": 3, "disagree": 0}, "on_each_pair's_order": {"agree": 2, "disagree": 0, "too_close_to_tell": 1}, "mean_difference": 0.00333, "mean_absolute_difference_as_percent_of_the_mean_size": 1.0, "mean_absolute_difference_in_changes_between_members_as_percent_of_their_mean_size": 7.1}, "RPBE against r²SCAN": {"on_each_member's_sign": {"agree": 3, "disagree": 0}, "on_each_pair's_order": {"agree": 2, "disagree": 0, "too_close_to_tell": 1}, "mean_difference": 0.03, "mean_absolute_difference_as_percent_of_the_mean_size": 9.0, "mean_absolute_difference_in_changes_between_members_as_percent_of_their_mean_size": 0.0}}}, {"quantity": "change in the ideal work of separation, in eV for each guest, when the boundary is parted into two free faces, with the guest in its lowest form on or just under either face", "methods_and_checks": ["r²SCAN relaxations, from a learned potential's search, with the other methods as single points on those structures, scaled to their own lattices. They're at 0 K, with one guest in a small periodic cell. In our tests on 14 cases in metals, twice the area moved the lowest segregation energy by 0.04 eV on average (6% of the mean size, and at most 0.20 eV), and the change in the work of separation by 0.05 eV on average (5% of the mean size, and at most 0.39 eV). Harder searches on other potentials found a form over 0.05 eV lower, in the bulk or at the boundary, in none of 40 random cases, and on the faces in 1 of 40. This sort passed its lab check, of the sign of a guest's effect on cohesion in metals. Most of those measurements are loose, and the size of the change is unchecked."], "members": [{"member": "Σ11 (113)[1-10] symmetric tilt boundary", "r²SCAN": -0.7, "PBEsol": -0.72, "RPBE": -0.6}, {"member": "Σ5 (210)[001] symmetric tilt boundary", "r²SCAN": -0.56, "PBEsol": -0.55, "RPBE": -0.47}, {"member": "Σ5 (310)[001] symmetric tilt boundary", "r²SCAN": -0.54, "PBEsol": -0.52, "RPBE": -0.49}], "agreement": {"margin": 0.05, "all methods": {"on_each_member's_sign": {"agree": 3, "disagree": 0}, "on_each_pair's_order": {"agree": 2, "disagree": 0, "too_close_to_tell": 1}}, "PBEsol against r²SCAN": {"on_each_member's_sign": {"agree": 3, "disagree": 0}, "on_each_pair's_order": {"agree": 2, "disagree": 0, "too_close_to_tell": 1}, "mean_difference": 0.00333, "mean_absolute_difference_as_percent_of_the_mean_size": 2.8, "mean_absolute_difference_in_changes_between_members_as_percent_of_their_mean_size": 25.0}, "RPBE against r²SCAN": {"on_each_member's_sign": {"agree": 3, "disagree": 0}, "on_each_pair's_order": {"agree": 2, "disagree": 0, "too_close_to_tell": 1}, "mean_difference": 0.08, "mean_absolute_difference_as_percent_of_the_mean_size": 13.3, "mean_absolute_difference_in_changes_between_members_as_percent_of_their_mean_size": 31.2}}}]}